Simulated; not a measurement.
{"series": "Pairs of C on a site of O with a defect between the sites in monoclinic HfO2, at the charge -1", "what_changes": "the partner", "about": "These values are gathered from the members' own records, and the series may have further members that aren't given here. A pair of members is compared in the methods that have both. The methods disagree on it if two put it in opposite orders, each by more than any stated margin, and it's otherwise too close to tell if one is within that margin. Signs are counted likewise. A percentage is null where the mean size is within the margin. Agreement between methods doesn't show that they're right.", "quantities": [{"quantity": "the relaxation volume with the Fermi level tied to the valence band's edge, in Å³", "methods_and_checks": ["Plane-wave PAW DFT, from supercells' stresses, with each method on its own lattice. Against measurements, and as a share of their mean size, HSE06 missed the volumes of 12 dopants in Si, Ge, GaAs and diamond by 20% on average, the pressure shifts of 16 levels in Si, Ge, GaAs and InP by 19%, and the traceless dipoles of 6 defects in Si and diamond by 26%, with every clear sign right. Most of those levels' shifts are largely the band's own. No other host was checked, and so no oxide or nitride."], "members": [{"member": "an interstitial Cu", "HSE06": 12.2, "DD-r²SCAN": 14.5, "r²SCAN": 14.0}, {"member": "an interstitial H", "HSE06": 6.2, "DD-r²SCAN": 7.7, "r²SCAN": 7.3}, {"member": "an interstitial Li", "HSE06": 8.9, "DD-r²SCAN": 11.2, "r²SCAN": 10.7}], "agreement": {"margin": 0.7, "all methods": {"on_each_member's_sign": {"agree": 3, "disagree": 0}, "on_each_pair's_order": {"agree": 3, "disagree": 0}}, "DD-r²SCAN against HSE06": {"on_each_member's_sign": {"agree": 3, "disagree": 0}, "on_each_pair's_order": {"agree": 3, "disagree": 0}, "mean_difference": 2.03, "mean_absolute_difference_as_percent_of_the_mean_size": 22.3, "mean_absolute_difference_in_changes_between_members_as_percent_of_their_mean_size": 13.3}, "r²SCAN against HSE06": {"on_each_member's_sign": {"agree": 3, "disagree": 0}, "on_each_pair's_order": {"agree": 3, "disagree": 0}, "mean_difference": 1.57, "mean_absolute_difference_as_percent_of_the_mean_size": 17.2, "mean_absolute_difference_in_changes_between_members_as_percent_of_their_mean_size": 11.7}}}]}